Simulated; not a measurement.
{"formula": "La2MgZn3", "space_group": "P-3m1", "property": "Bader charges", "method": {"name": "r²SCAN, with Bader's analysis of the density", "program": "our DFT code", "known_error": "In our tests on over 100 crystals, our DFT code's and VASP's mean charges of an element differed by 0.01 e in the median, and by about 0.3 e at most, in perchlorates, where our DFT code's match a calculation with all the electrons."}, "notes": ["Sites are numbered by element in the order of the structure's list, and are given only where an element's atoms differ by 0.05 e or more.", "A Bader charge is not an oxidation state: in a salt it's usually smaller, and in an alloy it also counts how the atoms share the space.", "Our own script averages the atoms' charges, and gives any maximum of the density on a bond between two like atoms of a non-metal or metalloid to those atoms.", "Electrons between the atoms, as in an electride, count as an atom's unless the density has a maximum there."], "values": {"mean_charges_e": {"La": 1.16, "Mg": 1.37, "Zn": -1.23}, "charges_of_unlike_sites_e": {"La1": 1.14, "La2": 1.21, "La3": 1.14, "Zn1": -1.22, "Zn2": -1.34, "Zn3": -1.12}, "mean_basin_volumes_Å3": {"La": 24.7, "Mg": 8.7, "Zn": 28.2}}, "structure": {"cell": {"a": 5.063, "c": 12.853}, "sites": [["La", "1a", 0, 0, 0], ["La", "1b", 0, 0, 0.5], ["La", "2d", "1/3", "2/3", 0.1862], ["Mg", "2d", "1/3", "2/3", 0.6595], ["Zn", "2c", 0, 0, 0.2588], ["Zn", "2d", "1/3", "2/3", 0.4197], ["Zn", "2d", "1/3", "2/3", 0.9016]], "relaxed_in": "r²SCAN", "starting_structure": "a guess, made by putting other elements into a known structure and scaling its cell"}, "ground_state": {"method": "r²SCAN", "program": "our DFT code", "energy_above_hull_meV_per_atom": 36, "magnetic_order": "none"}, "run_times": {"this_property": ["Our DFT code, r²SCAN single point with Bader charges (12 atoms, 400 k-points): 38 s on 4 vCPUs (AMD EPYC)."]}}